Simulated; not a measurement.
{"series": "Thermal ALD from MoCl5 and NH3", "what_changes": "the film or its face", "about": "These values are gathered from the members' own records, and the series may have further members that aren't given here. A pair of members is compared in the methods that have both. The methods disagree on it if two put it in opposite orders, each by more than any stated margin, and it's otherwise too close to tell if one is within that margin. Signs are counted likewise. A percentage is null where the mean size is within the margin. Agreement between methods doesn't show that they're right.", "quantities": [{"quantity": "the width of the film's window of self-limited growth up to 400 °C, in K (25 for each temperature in it)", "methods_and_checks": ["Our own mean-field simulations of thermal ALD on one face of the film, every 25 °C from 50 to 650 °C, with rate constants from plane-wave DFT: rev-vdW-DF2's structures and vibrations, and each functional's single points. Doses are 10 Pa of the precursor for 2 s and 100 Pa of each co-reactant for 10 s. optB88-vdW is close kin to rev-vdW-DF2, and RPBE has no dispersion, which can give a molecule a false barrier to landing. The model has only the film's own surface and buries free carbon only where a quantity says so, so it can miss the decomposition that ends a real window. It assumes that by-products never return, so that an uphill cycle can run, that a dose of Si or B limits itself, and that just one layer of a compound film can react in a cycle, and mixes freely. It also assumes that H and a co-reactant's own species don't crowd the precursor's, though in DFT's layers they do. Many windows rest on that, so a note gives rev-vdW-DF2's value with shared crowding where it differs. Each cycle has its own list of steps, whose choice can change a carbon-bearing precursor's growth hundreds of times, and decide whether there is any. A full layer can jam, since a step's products need their whole size in it, which can give a false lack of growth. Growth can be very sensitive to those sizes: making one residue 7% smaller cut one cycle's a hundredfold, and giving fragments that differ only in H their own sizes, in place of one, moved some onsets by over 200 K, in several functionals alike. Growth counts as the film's where it's near its composition, the precursor doesn't go on depositing with its residues, and no one foreign solid stays favoured, with over one atom a nm² of its foreign elements on the face, through all the doses (in unlimited growth, the precursor's) of the last cycle, or of most of the last ones where they swing. One usually is after some dose, so a real film may be impure. Growth doesn't count as self-limited where a longer dose of the precursor, or of a co-reactant with Al or Zn, was found to raise the deposit steeply, to several layers. All four functionals put every checked deposition from a halide, a carbonyl or RuO4 too far uphill, by about half of its enthalpy's mean size, so a lack of growth, or etching, may be false even where they agree. This model missed our pass mark against published processes (70% of each outcome right, and temperatures within 50 K, better than guessing their median and 75% in order). So did an earlier version, whose cases guided its changes. It ran at its own doses, on flat faces, and is fitted to no case, but wasn't built blind to any. Growth counted, self-limited or not, at any temperature that the paper tried, unless one foreign solid stayed favoured. The figures are rev-vdW-DF2's. Its new cases are too few for a pass. Of 6 processes that grew the metal, it grew it in 3, but all of those are just old cases with one more dose. In 6 that grew an oxide or a nitride, it grew no metal, but nothing else either. For 7 precursors, its temperatures of decomposition were a mean 219 K from the published ones (42% of the absolute temperature; +162 K with its sign), or 120 K (23%; +40 K) if their carbon can become graphite, against 85 K for guessing their median. Many of the published ones are only upper bounds, and one is disputed. On the old cases, which are no test of the changes, it grew the metal in 19 of the 24 that did (RPBE in 4, and rev-vdW-DF2 in 2 if every adsorbate crowds every other), and wrongly in 3 of the 11 that didn't. It was off by 78 K (16%; +58 K) in 18 lowest reported temperatures of growth, against 47 K for guessing, and by 267 K (50%; +255 K) in 8 of decomposition, or 126 K (24%; +37 K) with graphite, against 86 K. Temperatures outside 50 to 650 °C count as those ends, and without graphite 9 of the 15 precursors didn't decompose below 650 °C. Most of the processes that grew the metal burn the ligands of Ru, Rh or Ir, and none confirms the model's growth from a chloride, or of a silicide or an aluminide. The model also missed our pass mark on published processes for Co, Cu, Ni, Pt, W and four nitrides, with no silicide or aluminide among them. They were listed beforehand, but the model was then changed after runs on closely related cycles, and a few weren't calculated. In rev-vdW-DF2 it grew the metal in 13 of 15 that did (7 if every adsorbate crowds every other, and 4 in RPBE), though two of those were only a Cu precursor's own decomposition. The count stayed at 13 until more of nitrogen's steps were added, which made it 14, but that came after these results had been seen, so the gain is no test. It grew the metal in just 2 of 12 more that had been set aside as poorer tests. It grew a conducting nitride in 2 of 10 that did, and only from 450 °C. Of 28 that gave an oxide, another nitride or nothing, it wrongly grew the conductor in 11 (4 with that crowding), and nothing in 14. With O₂ or O₃ as the only co-reactant, all 12 processes of Co, Cu, Ni and W really gave oxides, but it gave the metal in 7. It was off by a mean 122 K (23% of the absolute temperature; +89 K with its sign) in 11 lowest reported temperatures of growth, most of all on the nitrides, against 79 K for guessing their median. In 11 temperatures of decomposition, many only bounds and none on Cu or Ni, it was off by 264 K (51%; +264 K), or 135 K (26%; +84 K) with graphite, against 66 K. Those figures count as 650 °C the 2 that didn't grow below that, and the 7 that didn't decompose (1 with graphite)."], "members": [{"member": "Mo(110)", "note": "MoCl4 leaves as fast as its vapour pressure in the model allows at 50 °C in optB88-vdW. That rate is an upper bound, and the pressure can be several powers of ten off, so any etching, onset or end of growth there is unsure. Up to 400 °C the film is etched as MoCl4 in only some functionals (375 to 400 °C in RPBE), so that may be their error.", "rev-vdW-DF2": 0.0, "r²SCAN+rVV10": 0.0, "optB88-vdW": 0.0, "RPBE": 0.0}, {"member": "Mo(111)", "note": "Near or below the simulated amounts of Cl* and N*, DFT's layers rebuild the face or react, so their saturation is unsure, and a real face may go on reacting.", "rev-vdW-DF2": 0.0, "r²SCAN+rVV10": 0.0, "optB88-vdW": 0.0, "RPBE": 0.0}, {"member": "Mo(321)", "note": "In the model all sites are alike, and each fragment and top has the best place that was found, so on this face every site can act as the step's edge, and the terraces have no paths of their own. Up to 400 °C the film is etched as MoCl4 in only some functionals (250 to 400 °C in RPBE), so that may be their error. Near or below the simulated amounts of N*, DFT's layers rebuild the face or react, so their saturation is unsure, and a real face may go on reacting.", "rev-vdW-DF2": 0.0, "r²SCAN+rVV10": 0.0, "optB88-vdW": 0.0, "RPBE": 0.0}, {"member": "β-Mo₂N(001)", "note": "On a nitride the model has only some of the states through which a real cycle may run, and the metal has to lose its halogens and organic ligands before it joins the film. That can decide the outcome, so a lack of growth may be false. Near or below the simulated amounts of N*, DFT's layers rebuild the face or react, so their saturation is unsure, and a real face may go on reacting.", "rev-vdW-DF2": 0.0, "r²SCAN+rVV10": 0.0, "optB88-vdW": 0.0, "RPBE": 0.0}], "agreement": {"margin": 25.0, "all methods but RPBE": {"on_each_member's_sign": {"agree": 0, "disagree": 0, "too_close_to_tell": 4}, "on_each_pair's_order": {"agree": 0, "disagree": 0, "too_close_to_tell": 6}}, "all methods": {"on_each_member's_sign": {"agree": 0, "disagree": 0, "too_close_to_tell": 4}, "on_each_pair's_order": {"agree": 0, "disagree": 0, "too_close_to_tell": 6}}, "r²SCAN+rVV10 against rev-vdW-DF2": {"on_each_member's_sign": {"agree": 0, "disagree": 0, "too_close_to_tell": 4}, "on_each_pair's_order": {"agree": 0, "disagree": 0, "too_close_to_tell": 6}, "mean_difference": 0.0, "mean_absolute_difference_as_percent_of_the_mean_size": null, "mean_absolute_difference_in_changes_between_members_as_percent_of_their_mean_size": null}, "optB88-vdW against rev-vdW-DF2": {"on_each_member's_sign": {"agree": 0, "disagree": 0, "too_close_to_tell": 4}, "on_each_pair's_order": {"agree": 0, "disagree": 0, "too_close_to_tell": 6}, "mean_difference": 0.0, "mean_absolute_difference_as_percent_of_the_mean_size": null, "mean_absolute_difference_in_changes_between_members_as_percent_of_their_mean_size": null}, "RPBE against rev-vdW-DF2": {"on_each_member's_sign": {"agree": 0, "disagree": 0, "too_close_to_tell": 4}, "on_each_pair's_order": {"agree": 0, "disagree": 0, "too_close_to_tell": 6}, "mean_difference": 0.0, "mean_absolute_difference_as_percent_of_the_mean_size": null, "mean_absolute_difference_in_changes_between_members_as_percent_of_their_mean_size": null}}}]}